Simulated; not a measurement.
{"formula": "Ca7Al10", "space_group": "R-3m", "property": "Bader charges", "method": {"name": "r²SCAN, with Bader's analysis of the density", "program": "our DFT code", "known_error": "In our tests on over 100 crystals, our DFT code's and VASP's mean charges of an element differed by 0.01 e in the median, and by about 0.3 e at most, in perchlorates, where our DFT code's match a calculation with all the electrons."}, "notes": ["Sites are numbered by element in the order of the structure's list, and are given only where an element's atoms differ by 0.05 e or more.", "A Bader charge is not an oxidation state: in a salt it's usually smaller, and in an alloy it also counts how the atoms share the space.", "Our own script averages the atoms' charges, and gives any maximum of the density on a bond between two like atoms of a non-metal or metalloid to those atoms.", "Electrons between the atoms, as in an electride, count as an atom's unless the density has a maximum there."], "values": {"mean_charges_e": {"Ca": 1.27, "Al": -0.89}, "charges_of_unlike_sites_e": {"Ca1": 1.35, "Ca2": 1.26, "Ca3": 1.27, "Ca4": 1.25, "Al1": -1.64, "Al2": -1.1, "Al3": -0.57}, "mean_basin_volumes_Å3": {"Ca": 16.5, "Al": 29.9}}, "structure": {"cell": {"a": 5.592, "c": 45.931}, "sites": [["Ca", "3a", 0, 0, 0], ["Ca", "6c", 0, 0, 0.142], ["Ca", "6c", 0, 0, 0.3716], ["Ca", "6c", 0, 0, 0.4475], ["Al", "6c", 0, 0, 0.2101], ["Al", "6c", 0, 0, 0.3043], ["Al", "18h", 0.1632, 0.8368, 0.9241]], "relaxed_in": "r²SCAN", "starting_structure": "a guess, made by putting other elements into another crystal's structure, and relaxing or resizing it with learned potentials"}, "ground_state": {"method": "r²SCAN", "program": "our DFT code", "energy_above_hull_meV_per_atom": 8, "magnetic_order": "none"}, "run_times": {"this_property": ["Our DFT code, r²SCAN single point with Bader charges (17 atoms, 338 k-points): 12 s on 16 vCPUs (AMD EPYC)."]}}